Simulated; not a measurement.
{"property": "local vibrational modes of a defect", "host": "4H-SiC", "formula": "SiC", "defect": "Ga on a site of Si paired with an interstitial C", "symbol": "Ga_Si–C_i", "charge": "+1", "space_group_of_the_host": "P6_3mc", "series": ["Local modes of an interstitial C paired with another defect, in 4H-SiC", "Local modes of Ga_Si–C_i in 4H-SiC, by charge", "Local modes of Ga_Si–C_i(+1) across hosts"], "method": "Every value is calculated by DFT, and not measured, in the plane-wave PAW program VASP 6.6.1, and is in the meta-GGA r²SCAN unless it's under another method's name. The cell has 96 sites, on the lattice of r²SCAN in our DFT code, with one mean-value k-point, a cutoff of 500 eV and the PAW files C_GW_new, Ga_d_GW and Si. Its charge has a uniform background, and its forces no correction for that. Each run began with a rough one in PBEsol, from neutral atoms, whose mismatch in charge can set off a BRMIX warning there. The form and spin that it starts from were the lowest at this charge in HSE06, in a search of many sites, shapes and spins in our DFT code, on an earlier build, in which this charge is stable for some Fermi levels. That leaves out states whose carrier spreads into the host's bands. Such a search misses a lower form in about 4% of cases. r²SCAN relaxed that start, and moved the light atom (C#1) by ±0.02 Å along three axes. The other force constants began as the perfect supercell's in r²SCAN, with guessed springs for new bonds. Those that a local mode needs were then calculated, by further moves along it, until at least 95% of it lay along calculated moves. That analysis is by our own code. To compare methods, the screened hybrid HSE06 and the GGAs PBEsol and RPBE were each set to relax the defect in that cell, and to move it there along the highest of those modes, up to three (only the highest of a degenerate set), allowing for a small change in their shape. All keep that one lattice. Each method's own would change its values. There is no dispersion term, spin–orbit coupling, temperature or zero-point expansion of the lattice.", "lab_check": "For modes of heavier atoms, r²SCAN passed a check against 45 measured lines in semiconductors, with none in an oxide. It found no mode for one. Its harmonic values of the rest were 2.0% off on average and 9% at worst, and its changes between defects in one host were 8% off, with the right sign in 269 of the 270 that were over 3%. HSE06 was about 2% off, and PBEsol and RPBE 3 to 4% too low. Over both H and heavier atoms, 45 isotope shifts were 4.6% off. Most of the measured lines were read in abstracts, reviews and tables, and no mode in a gap of the host's bands was among them.", "known_error": "In 95 defects in oxides, nitrides and other crystals with wide gaps, a cell of about twice this size changed local modes by 0.5% on average and 2.6% at most, but for one that relaxed otherwise. A 2×2×2 k-mesh changed those of about 120 defects by 0.2% on average and 3% at most. Harder PAW files at 950 eV changed 115 defects' modes by 0.5% on average and 7% at most. Moving every atom changed three defects' by at most 0.2%. A mode near a band's edge can count as local in one cell and not in another, and one can be missed if it's weakly localised, above all in a gap, or if it lies mostly on a displaced neighbour. Under 1,000 cm⁻¹ HSE06's values, which come from its forces, are now and then rough. ", "definitions": "A local mode here lies outside the perfect crystal's phonon bands (over 1% above their top, or in a gap and 2.5% clear of them), and has at least 30% of its kinetic energy on the light atoms and their neighbours. The defect's other atoms may have modes of their own, which are given apart, and only where they were calculated and lie over 2% above the bands. The point group is that of the atoms within about 3 Å of the defect, to 0.05 Å. Modes that it makes degenerate are given as one, at their mean, since the cell's shape and its k-points can split them, and can lower the point group too. Wavenumbers are harmonic unless they're called anharmonic, and are for each element's commonest isotope. Whether a mode shows in infrared absorption or Raman scattering isn't calculated. A light atom's force constants and own wavenumbers are with every other atom held, along its three principal axes, and aren't lines of a spectrum. Its quartiles are those of the wavenumbers among which its kinetic energy along that axis is shared once all atoms move. Inside the host's bands these are rough, since they rest mostly on the perfect crystal's force constants, and are no sharp lines. A small v is a vacancy.", "structure_in_r²SCAN": {"shape": "One Ga lies on a 4-fold site of Si, with 5 C at 1.95 to 2.50 Å. One C lies 0.66 Å from a 4-fold site of C, with 1 C at 1.25 Å, 1 Si at 1.80 Å and 1 Ga at 2.05 Å. Those two atoms are 2.05 Å apart. Of the host's other atoms, these have drawn apart: Si–C from 1.89 to 2.75 Å.", "point_group": "Cs", "atoms_Å": {"C#1": "0.000 0.000 0.000", "C#2": "-0.732 -0.408 0.929", "Si#3": "-0.280 -0.154 -1.771", "Ga#4": "1.421 0.825 1.221"}, "largest_force_left_eV/Å": 0.006}, "electrons_in_r²SCAN": {"net_spin_μB": 0, "least_gap_within_one_spin_at_the_k_point_eV": 2.02, "energies_of_other_net_spins_above_it_unrelaxed_eV": {"2 μB": 2.06}}, "top_of_the_host's_phonon_bands_in_r²SCAN": "956 cm⁻¹, from the force constants of a perfect cell of 160 sites. Those lack the long-range field of the longest longitudinal optical waves, which may lie higher, or in a gap. Without that field a gap among the optical bands can also close, and a mode in it then isn't listed.", "local_modes": [{"r²SCAN_wavenumber_cm⁻¹": 1852, "degeneracy": 1, "lies": "94% above the host's phonon bands", "motion": "It mainly stretches C#2–C#1.", "shares_of_its_kinetic_energy": {"C#1": 0.51, "C#2": 0.49}, "moves_for_a_longest_of_1": {"C#1": "0.51 0.29 -0.81", "C#2": "-0.57 -0.31 0.74"}, "changes_of_bonds_with_those_moves": {"C#1–C#2": 1.97, "C#1–Si#3": -0.72}, "direction_of_C#1's_move": "36° from the c axis", "isotopes_in_r²SCAN": [{"change": "¹³C in place of ¹²C at C#1", "wavenumber_cm⁻¹": 1815, "shift_cm⁻¹": -36.6}, {"change": "¹³C in place of ¹²C at C#2", "wavenumber_cm⁻¹": 1817, "shift_cm⁻¹": -35.1}], "by_method_cm⁻¹": {"r²SCAN": 1852, "HSE06": 1927, "PBEsol": 1802, "RPBE": 1810}, "methods'_range_as_%_of_their_mean": 6.8}], "light_atoms_in_r²SCAN": [{"atom": "C#1", "neighbours_Å": {"C#2": 1.251, "Si#3": 1.8, "Ga#4": 2.047}, "principal_axes": [{"axis": "-0.47 -0.26 0.84", "force_constant_eV/Å²": 82.2, "own_wavenumber_cm⁻¹": 1365, "quartiles_cm⁻¹": [390, 1850, 1850]}, {"axis": "-0.73 -0.41 -0.54", "force_constant_eV/Å²": 14.5, "own_wavenumber_cm⁻¹": 573, "quartiles_cm⁻¹": [370, 440, 750]}, {"axis": "-0.49 0.87 0.00", "force_constant_eV/Å²": 6.9, "own_wavenumber_cm⁻¹": 396, "quartiles_cm⁻¹": [350, 390, 430]}]}], "bonds_by_method_Å": {"C#1–C#2": {"r²SCAN": 1.251, "HSE06": 1.243, "PBEsol": 1.263, "RPBE": 1.263}}, "host_crystal": {"primitive_cell_Å": ["3.0779 0.0000 0.0000", "-1.5390 2.6655 0.0000", "0.0000 0.0000 10.0772"], "supercell_matrices": {"96 sites": [[4, 2, 0], [-2, 2, 0], [1, 2, 1]]}}, "run_times": ["r²SCAN relaxation, force constants and local modes, in VASP, in the small cell (97 atoms): 1,515 s on 16 vCPUs (AMD EPYC).", "HSE06 relaxation and displacements, in VASP, in the small cell (97 atoms): 704 s on 32 vCPUs (Intel Xeon).", "PBEsol relaxation and displacements, in VASP, in the small cell (97 atoms): 235 s on 16 vCPUs (AMD EPYC).", "RPBE relaxation and displacements, in VASP, in the small cell (97 atoms): 295 s on 16 vCPUs (AMD EPYC).", "r²SCAN single point at another spin, in VASP, in the small cell (97 atoms): 309 s on 16 vCPUs (AMD EPYC)."]}